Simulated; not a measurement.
{"material": "F-43m AlP(110) on R-3m Ba₃V₂O₈(01-15)", "family": "junctions of semiconductors and insulators", "design": {"substrate": "Ba3V2O8", "film": "AlP", "fit": 1}, "method": "One abrupt interface between two stoichiometric slabs in vacuum, at 0 K, with the film strained to the substrate. Indices are on the axes of each space group's standard setting. Each crystal was relaxed beforehand in r²SCAN+rVV10 in VASP. The learned potential PET-MAD ranked its faces and endings, and with D3 chose the arrangement, and but for magnetic metals and some other magnets set the film's thinning and inner displacements and each slab's far face, which DFT holds as they are. r²SCAN+rVV10 in our DFT code (PAW, 480 eV, dipole correction) relaxed up to 6 Å on each side of the interface, and the same atoms of each slab alone, for up to three pairs of endings. The values are those of the pair with the highest work of separation less the cost of its two cuts, which is the potential's less what the bare slabs gain in DFT. Band edges are those of the unstrained bulk crystals in HSE06, plus any spin–orbit shift from r²SCAN in VASP, lined up by the atoms' potentials in each slab's middle, and followed to the interface along any field there.", "check_against_measurements": {"summary": "The valence offsets were compared with published measurements on 103 pairs, whatever face was measured, and the conduction offsets on 40, many of them derived from measured gaps. They were 0.91 and 0.93 eV off (root mean square). Half of the valence offsets were within 0.38 eV, but 19 missed by over 1 eV, and the worst by 3.9 eV. Sorted afterwards, those with a face that is said to be made neutral by a partly filled plane, or with a warning of a field, did no better than predicting no change, and those with a gap of over 6 eV were about 1.2 eV off. The work and the dipole are unchecked. About a fifth of the library was added after this comparison: most of its magnets, ordered alloys and semimetals, every crystal of over 24 atoms, and those with Pr, Nd or a noble gas.", "properties": {"valence offset": {"bar": "missed, with a mean error in a change of 0.92 eV, against a bar of 0.35 and 1.76 for predicting no change", "least_change_taken_as_resolved": "0.95 eV"}, "conduction offset": {"bar": "missed, with a mean error in a change of 0.70 eV, against a bar of 0.35 and 1.42 for predicting no change", "least_change_taken_as_resolved": "0.95 eV"}}}, "known_limit": "Our DFT code often warns that a k-mesh, which is shifted off Γ, lacks the crystal's symmetry. For 107 bulk crystals with that warning, the HSE06 gaps were within 0.1 eV of VASP's. Its effect on the slabs is untested.", "warnings": ["Nothing tests how far the two crystals would react in time, or whether this interface could be grown. Other faces, endings or oxygen contents can give very different values."], "caution": "Some of these results are doubtful; see the notes after them.", "substrate": {"formula": "Ba3V2O8", "space_group": "R-3m", "lattice_lengths_A": [5.751, 5.751, 21.286], "face": "(01-15)", "cells_in_the_ending": 1, "outer_planes_before_relaxing": "O₃, O at 0.7 Å, Ba₃V₂ at 1.2 Å, O at 1.7 Å", "on_the_relaxed_bare_face": "each element's outermost atom lies at a depth of 0.0 Å for O, 1.1 Å for V and 1.1 Å for Ba", "hse06_gap_eV": 5.34, "r2scan_rvv10_gap_without_spin_orbit_coupling_eV": 4.16, "spin_orbit_coupling_included": true, "bare_ionisation_energy_eV": 7.54, "bare_electron_affinity_eV": 2.2}, "film": {"formula": "AlP", "space_group": "F-43m", "lattice_lengths_A": [5.464, 5.464, 5.464], "face": "(110)", "cells_in_the_ending": 1, "outer_planes_before_relaxing": "AlP, AlP at 1.9 Å", "on_the_relaxed_bare_face": "each element's outermost atom lies at a depth of 0.0 Å for P and 0.6 Å for Al", "note": "The lattice lengths are the unstrained crystal's, and the bare levels the strained film's.", "hse06_gap_eV": 2.27, "r2scan_rvv10_gap_without_spin_orbit_coupling_eV": 1.86, "spin_orbit_coupling_included": false, "bare_ionisation_energy_eV": 6.27, "bare_electron_affinity_eV": 4.01}, "fit": "6 cells of AlP(110) on 2 of Ba₃V₂O₈(01-15), with [1-10] along [12-3-1], in 125.6 Å² and 276 atoms; the film is strained by +4.1% and −4.7% in the plane and +0.0% along its normal", "values": {"valence_offset_eV": 3.2, "conduction_offset_eV": 0.13, "work_of_separation_J_per_m2": 1.17, "shortest_distance_across_A": 1.83, "interface_dipole_eV": 1.93, "alignment": "between types I and II, as the two conduction edges are nearly level"}, "standard_errors": {}, "definitions": {"valence_offset_eV": "The film's valence edge less the substrate's.", "conduction_offset_eV": "The film's conduction edge less the substrate's.", "work_of_separation_J_per_m2": "The energy to part the interface into two relaxed slabs, with the film still strained.", "shortest_distance_across_A": "The shortest distance between an atom of the substrate and one of the film.", "interface_dipole_eV": "How far joining raises the film's levels against the substrate's, from where a common vacuum level puts them."}, "search": ["the learned potential PET-MAD, with D3's dispersion, relaxed 32 placings, and has a work of separation of 1.24 J/m² for this one", "Ba₃V₂O₈ ends, before relaxing and in one cell of its face, in O₃, O at 0.7 Å, Ba₃V₂ at 1.2 Å, O at 1.7 Å", "AlP ends, before relaxing and in one cell of its face, in AlP, AlP at 1.9 Å"], "other_endings": [], "bonding": "shortest distance across 1.83 Å (Al–O, the film's atom first); contacts within 1.17 times their covalent radii and 0.7 Å of both atoms' shortest: Al–O 4.0 per nm² at 1.83–1.90 Å, P–Ba 5.6 per nm² at 3.10–3.71 Å, Al–Ba 0.8 per nm² at 3.70 Å", "structure": {"cell_A": [[2.875, 10.92, 0.0], [-11.502, 0.0, 0.0], [0.0, 0.0, 51.2]], "symbols": "O O O O V Ba Ba Ba V O O O O O O O O V Ba Ba Ba V O O O O O O O O V Ba Ba Ba V O O O O O O O O V Ba Ba Ba V O O O O O O O O V Ba Ba Ba V O O O O O O O O V Ba Ba Ba V O O O O O O O O V Ba Ba Ba V O O O O O O O O V Ba Ba Ba V O O O O O O O O V Ba Ba Ba V O O O O O O O O V Ba Ba Ba V O O O O O O O O V Ba Ba Ba V O O O O O O O O V Ba Ba Ba V O O O O Al P Al P Al P Al P Al P Al P Al P Al P Al P Al P Al P Al P Al P Al P Al P Al P Al P Al P Al P Al P Al P Al P Al P Al P Al P Al P Al P Al P Al P Al P Al P Al P Al P Al P Al P Al P Al P Al P Al P Al P Al P Al P Al P Al P Al P Al P Al P Al P Al P Al P Al P Al P Al P Al P Al P Al P Al P Al P Al P Al P", "substrate_atoms": 156, "positions_from_the_learned_potential_A": [[-5.75, 1.68, 6.75], [-4.31, 4.97, 6.94], [-1.44, 4.98, 6.94], [-2.88, 9.81, 7.29], [-5.75, 5.23, 7.78], [-5.75, 9.55, 7.96], [-2.88, 2.95, 7.82], [-2.88, 7.05, 7.85], [-5.75, 0.52, 7.92], [-5.75, 6.92, 8.2], [-1.43, 0.76, 8.87], [-4.32, 0.76, 8.87], [-5.76, 4.28, 9.21], [-2.88, 5.63, 9.98], [-7.22, 8.74, 10.02], [-4.29, 8.74, 10.02], [-2.88, 2.86, 10.52], [-2.88, 8.97, 10.97], [-5.75, 2.41, 10.96], [-5.75, 6.66, 11.04], [-2.87, 0.11, 11.21], [-2.88, 4.45, 11.2], [-2.87, 10.57, 11.58], [-4.27, 4.65, 12.17], [-1.48, 4.65, 12.17], [-2.88, 7.87, 12.26], [-5.75, 9.3, 13.14], [-1.48, 1.61, 13.23], [-4.27, 1.61, 13.23], [-5.75, 6.59, 13.83], [-2.88, 1.85, 14.2], [-2.88, 6.18, 14.24], [-2.88, 10.48, 14.32], [-5.75, 3.86, 14.4], [-5.75, 8.2, 14.44], [-2.88, 3.45, 14.81], [-7.15, 8.43, 15.41], [-4.35, 8.43, 15.41], [-2.88, 0.74, 15.5], [-5.75, 2.17, 16.38], [-4.35, 5.4, 16.47], [-7.15, 5.4, 16.47], [-2.88, 10.38, 17.07], [-5.75, 5.63, 17.44], [-5.75, 9.97, 17.48], [-2.88, 3.35, 17.56], [-2.88, 7.65, 17.64], [-5.75, 1.06, 17.67], [-5.75, 7.24, 18.05], [-1.4, 1.3, 18.64], [-4.35, 1.3, 18.64], [-5.75, 4.53, 18.73], [-2.88, 5.96, 19.62], [-7.23, 9.18, 19.71], [-4.27, 9.18, 19.71], [-2.87, 3.24, 20.31], [-2.87, 9.37, 20.69], [-5.73, 2.79, 20.63], [-5.75, 7.06, 20.67], [-2.84, 0.5, 20.84], [-2.85, 4.86, 20.9], [-5.82, 0.03, 21.4], [-4.26, 5.1, 21.85], [-1.4, 5.05, 21.79], [-2.85, 8.09, 21.8], [-6.57, 9.66, 22.78], [-1.31, 2.21, 23.15], [-4.11, 2.19, 22.99], [-5.74, 7.07, 23.42], [-2.76, 2.59, 23.96], [-2.98, 6.93, 24.06], [-5.36, 0.14, 24.27], [-5.63, 4.28, 23.92], [-5.83, 8.69, 23.94], [-2.77, 4.23, 24.34], [-6.88, 8.53, 25.39], [-4.25, 9.22, 24.05], [-2.92, 1.71, 25.45], [0.0, 1.68, 6.75], [-10.06, 4.97, 6.94], [-7.2, 4.98, 6.94], [-8.63, 9.81, 7.29], [-0.0, 5.23, 7.78], [0.0, 9.55, 7.96], [-8.63, 2.95, 7.82], [-8.63, 7.05, 7.85], [0.0, 0.52, 7.92], [0.0, 6.92, 8.2], [-7.18, 0.76, 8.87], [-10.07, 0.76, 8.87], [-0.01, 4.28, 9.21], [-8.63, 5.63, 9.98], [-1.47, 8.74, 10.02], [1.46, 8.74, 10.02], [-8.63, 2.86, 10.52], [-8.63, 8.97, 10.97], [0.0, 2.41, 10.96], [-0.0, 6.66, 11.04], [-8.62, 0.11, 11.21], [-8.63, 4.45, 11.2], [-8.63, 10.57, 11.58], [-10.03, 4.65, 12.17], [-7.23, 4.65, 12.17], [-8.63, 7.87, 12.26], [0.0, 9.3, 13.14], [-7.23, 1.61, 13.23], [-10.03, 1.61, 13.23], [0.0, 6.59, 13.83], [-8.63, 1.85, 14.2], [-8.63, 6.18, 14.24], [-8.63, 10.48, 14.32], [-0.0, 3.86, 14.4], [-0.0, 8.2, 14.44], [-8.63, 3.45, 14.81], [-1.4, 8.43, 15.41], [1.4, 8.43, 15.41], [-8.63, 0.74, 15.5], [0.0, 2.17, 16.38], [1.4, 5.4, 16.47], [-1.4, 5.4, 16.47], [-8.63, 10.38, 17.07], [0.0, 5.63, 17.44], [0.0, 9.97, 17.48], [-8.63, 3.35, 17.56], [-8.63, 7.65, 17.64], [0.0, 1.06, 17.67], [-0.0, 7.24, 18.05], [-7.15, 1.3, 18.64], [-10.1, 1.3, 18.64], [-0.0, 4.53, 18.73], [-8.63, 5.96, 19.62], [-1.48, 9.18, 19.71], [1.48, 9.18, 19.71], [-8.66, 3.24, 20.37], [-8.64, 9.36, 20.69], [0.01, 2.82, 20.66], [-0.02, 7.13, 20.73], [-8.61, 0.42, 20.89], [-8.62, 4.87, 20.92], [-0.07, 0.03, 21.39], [-9.98, 5.15, 21.93], [-7.21, 5.05, 21.88], [-8.73, 8.05, 21.77], [-0.42, 9.81, 22.81], [-7.19, 2.05, 23.41], [-9.84, 2.44, 23.46], [-0.22, 7.14, 23.56], [-8.49, 2.31, 24.45], [-8.54, 6.74, 23.99], [-11.27, 0.2, 24.21], [0.01, 4.52, 23.98], [0.09, 8.76, 24.02], [-8.17, 3.86, 25.31], [-0.88, 9.22, 25.44], [1.72, 8.95, 24.29], [-8.85, 0.88, 25.42], [-2.83, 8.35, 43.82], [-2.21, 6.22, 44.45], [-1.07, 5.76, 42.42], [-4.5, 8.99, 42.33], [-3.22, 8.47, 40.4], [-2.33, 6.24, 40.44], [-1.07, 5.75, 38.49], [-4.51, 8.98, 38.49], [-3.23, 8.48, 36.56], [-2.35, 6.25, 36.56], [-1.07, 5.75, 34.63], [-4.51, 8.98, 34.63], [-3.23, 8.48, 32.7], [-2.35, 6.25, 32.7], [-1.07, 5.75, 30.79], [-4.52, 8.98, 30.82], [-3.2, 8.56, 28.91], [-2.42, 6.27, 28.88], [-0.71, 5.48, 27.52], [-4.26, 9.12, 26.96], [-8.1, 10.17, 43.82], [-7.48, 8.04, 44.45], [-6.34, 7.58, 42.42], [1.73, 10.81, 42.33], [-8.49, 10.29, 40.4], [-7.6, 8.06, 40.44], [-6.34, 7.57, 38.49], [1.72, 10.8, 38.49], [-8.5, 10.3, 36.56], [-7.62, 8.07, 36.56], [-6.34, 7.57, 34.63], [1.72, 10.8, 34.63], [-8.5, 10.3, 32.7], [-7.62, 8.07, 32.7], [-6.35, 7.55, 30.76], [1.74, 10.85, 30.81], [-8.49, 10.3, 28.89], [-7.61, 8.1, 28.84], [-6.18, 7.88, 26.96], [1.76, 10.66, 27.03], [-4.75, 1.07, 43.82], [-1.25, 9.86, 44.45], [-0.11, 9.4, 42.42], [-6.42, 1.71, 42.33], [-5.13, 1.19, 40.4], [-1.37, 9.88, 40.44], [-0.11, 9.39, 38.49], [-6.42, 1.7, 38.49], [-5.15, 1.2, 36.56], [-1.39, 9.89, 36.56], [-0.11, 9.39, 34.63], [-6.42, 1.7, 34.63], [-5.15, 1.2, 32.7], [-1.39, 9.89, 32.7], [-0.08, 9.41, 30.78], [-6.41, 1.68, 30.78], [-5.13, 1.22, 28.82], [-1.35, 9.9, 28.87], [-0.01, 9.18, 27.04], [-6.24, 1.86, 26.89], [-10.02, 2.89, 43.82], [-9.4, 0.76, 44.45], [-8.26, 0.3, 42.42], [-0.19, 3.53, 42.33], [-10.41, 3.01, 40.4], [-9.52, 0.78, 40.44], [-8.26, 0.29, 38.49], [-0.19, 3.52, 38.49], [-10.42, 3.02, 36.56], [-9.54, 0.79, 36.56], [-8.26, 0.29, 34.63], [-0.19, 3.52, 34.63], [-10.42, 3.02, 32.7], [-9.54, 0.79, 32.7], [-8.26, 0.28, 30.77], [-0.18, 3.53, 30.77], [-10.42, 2.95, 28.81], [-9.5, 0.77, 28.83], [-8.02, 0.38, 26.99], [-0.23, 3.32, 26.89], [-3.79, 4.71, 43.82], [-3.17, 2.58, 44.45], [-2.03, 2.12, 42.42], [-5.46, 5.35, 42.33], [-4.18, 4.83, 40.4], [-3.29, 2.6, 40.44], [-2.03, 2.11, 38.49], [-5.47, 5.34, 38.49], [-4.19, 4.84, 36.56], [-3.31, 2.61, 36.56], [-2.03, 2.11, 34.63], [-5.47, 5.34, 34.63], [-4.19, 4.84, 32.7], [-3.31, 2.61, 32.7], [-2.04, 2.14, 30.75], [-5.47, 5.33, 30.75], [-4.3, 4.89, 28.71], [-3.34, 2.67, 28.84], [-2.06, 1.84, 27.05], [-5.54, 5.58, 26.78], [-9.06, 6.53, 43.82], [-8.44, 4.4, 44.45], [-7.3, 3.94, 42.42], [0.77, 7.17, 42.33], [-9.45, 6.65, 40.4], [-8.56, 4.42, 40.44], [-7.3, 3.93, 38.49], [0.76, 7.16, 38.49], [-9.46, 6.66, 36.56], [-8.58, 4.43, 36.56], [-7.3, 3.93, 34.63], [0.76, 7.16, 34.63], [-9.46, 6.66, 32.7], [-8.58, 4.43, 32.7], [-7.3, 3.9, 30.75], [0.78, 7.17, 30.76], [-9.41, 6.64, 28.81], [-8.61, 4.41, 28.84], [-7.26, 3.97, 26.95], [0.86, 6.96, 26.82]], "relaxed_positions_A": [[-5.75, 1.68, 6.75], [-4.31, 4.97, 6.94], [-1.44, 4.98, 6.94], [-2.88, 9.81, 7.29], [-5.75, 5.23, 7.78], [-5.75, 9.55, 7.96], [-2.88, 2.95, 7.82], [-2.88, 7.05, 7.85], [-5.75, 0.52, 7.92], [-5.75, 6.92, 8.2], [-1.43, 0.76, 8.87], [-4.32, 0.76, 8.87], [-5.76, 4.28, 9.21], [-2.88, 5.63, 9.98], [-7.22, 8.74, 10.02], [-4.29, 8.74, 10.02], [-2.88, 2.86, 10.52], [-2.88, 8.97, 10.97], [-5.75, 2.41, 10.96], [-5.75, 6.66, 11.04], [-2.87, 0.11, 11.21], [-2.88, 4.45, 11.2], [-2.87, 10.57, 11.58], [-4.27, 4.65, 12.17], [-1.48, 4.65, 12.17], [-2.88, 7.87, 12.26], [-5.75, 9.3, 13.14], [-1.48, 1.61, 13.23], [-4.27, 1.61, 13.23], [-5.75, 6.59, 13.83], [-2.88, 1.85, 14.2], [-2.88, 6.18, 14.24], [-2.88, 10.48, 14.32], [-5.75, 3.86, 14.4], [-5.75, 8.2, 14.44], [-2.88, 3.45, 14.81], [-7.15, 8.43, 15.41], [-4.35, 8.43, 15.41], [-2.88, 0.74, 15.5], [-5.75, 2.17, 16.38], [-4.35, 5.4, 16.47], [-7.15, 5.4, 16.47], [-2.88, 10.38, 17.07], [-5.75, 5.63, 17.44], [-5.75, 9.97, 17.48], [-2.88, 3.35, 17.56], [-2.88, 7.65, 17.64], [-5.75, 1.06, 17.67], [-5.75, 7.24, 18.05], [-1.4, 1.3, 18.64], [-4.35, 1.3, 18.64], [-5.75, 4.53, 18.73], [-2.88, 5.96, 19.62], [-7.23, 9.18, 19.71], [-4.27, 9.18, 19.71], [-2.86, 3.23, 20.27], [-2.87, 9.36, 20.7], [-5.73, 2.81, 20.68], [-5.71, 7.07, 20.71], [-2.83, 0.51, 20.86], [-2.85, 4.84, 20.89], [-5.81, 0.03, 21.39], [-4.28, 5.03, 21.79], [-1.39, 5.01, 21.76], [-2.87, 8.1, 21.82], [-6.63, 9.6, 22.7], [-1.3, 2.23, 23.13], [-4.1, 2.22, 22.96], [-5.68, 7.09, 23.44], [-2.75, 2.63, 23.94], [-2.96, 7.08, 24.34], [-5.33, 0.19, 24.28], [-5.6, 4.31, 23.93], [-5.84, 8.73, 23.9], [-2.76, 4.28, 24.32], [-6.91, 8.58, 25.34], [-4.29, 9.33, 23.95], [-2.93, 1.73, 25.4], [0.0, 1.68, 6.75], [-10.06, 4.97, 6.94], [-7.2, 4.98, 6.94], [-8.63, 9.81, 7.29], [-0.0, 5.23, 7.78], [0.0, 9.55, 7.96], [-8.63, 2.95, 7.82], [-8.63, 7.05, 7.85], [0.0, 0.52, 7.92], [0.0, 6.92, 8.2], [-7.18, 0.76, 8.87], [-10.07, 0.76, 8.87], [-0.01, 4.28, 9.21], [-8.63, 5.63, 9.98], [-1.47, 8.74, 10.02], [1.46, 8.74, 10.02], [-8.63, 2.86, 10.52], [-8.63, 8.97, 10.97], [0.0, 2.41, 10.96], [-0.0, 6.66, 11.04], [-8.62, 0.11, 11.21], [-8.63, 4.45, 11.2], [-8.63, 10.57, 11.58], [-10.03, 4.65, 12.17], [-7.23, 4.65, 12.17], [-8.63, 7.87, 12.26], [0.0, 9.3, 13.14], [-7.23, 1.61, 13.23], [-10.03, 1.61, 13.23], [0.0, 6.59, 13.83], [-8.63, 1.85, 14.2], [-8.63, 6.18, 14.24], [-8.63, 10.48, 14.32], [0.0, 3.86, 14.4], [0.0, 8.2, 14.44], [-8.63, 3.45, 14.81], [-1.4, 8.43, 15.41], [1.4, 8.43, 15.41], [-8.63, 0.74, 15.5], [0.0, 2.17, 16.38], [1.4, 5.4, 16.47], [-1.4, 5.4, 16.47], [-8.63, 10.38, 17.07], [0.0, 5.63, 17.44], [0.0, 9.97, 17.48], [-8.63, 3.35, 17.56], [-8.63, 7.65, 17.64], [0.0, 1.06, 17.67], [0.0, 7.24, 18.05], [-7.15, 1.3, 18.64], [-10.1, 1.3, 18.64], [0.0, 4.53, 18.73], [-8.63, 5.96, 19.62], [-1.48, 9.18, 19.71], [1.48, 9.18, 19.71], [-8.64, 3.24, 20.37], [-8.64, 9.35, 20.7], [0.02, 2.84, 20.71], [-0.02, 7.13, 20.76], [-8.59, 0.43, 20.93], [-8.61, 4.87, 20.93], [-0.09, 0.03, 21.39], [-9.98, 5.13, 21.92], [-7.21, 5.07, 21.89], [-8.77, 8.04, 21.76], [-0.43, 9.81, 22.78], [-7.19, 2.06, 23.32], [-9.83, 2.44, 23.36], [-0.25, 7.15, 23.52], [-8.49, 2.32, 24.37], [-8.52, 6.76, 24.02], [-11.29, 0.21, 24.22], [0.02, 4.56, 24.01], [0.08, 8.76, 23.99], [-8.2, 3.87, 25.23], [-0.93, 9.18, 25.4], [1.71, 8.95, 24.26], [-8.84, 0.9, 25.33], [-2.86, 8.36, 43.8], [-2.23, 6.23, 44.43], [-1.09, 5.77, 42.4], [-4.53, 9.0, 42.31], [-3.24, 8.48, 40.37], [-2.36, 6.26, 40.42], [-1.1, 5.76, 38.47], [-4.53, 9.0, 38.47], [-3.26, 8.49, 36.54], [-2.38, 6.27, 36.54], [-1.1, 5.76, 34.61], [-4.53, 9.0, 34.61], [-3.26, 8.49, 32.68], [-2.38, 6.27, 32.68], [-1.1, 5.77, 30.77], [-4.55, 8.98, 30.78], [-3.24, 8.57, 28.87], [-2.45, 6.27, 28.82], [-0.74, 5.43, 27.52], [-4.25, 9.14, 26.89], [-8.13, 10.18, 43.8], [-7.5, 8.05, 44.43], [-6.37, 7.59, 42.4], [1.7, 10.82, 42.31], [-8.51, 10.3, 40.37], [-7.63, 8.07, 40.42], [-6.37, 7.58, 38.47], [1.7, 10.82, 38.47], [-8.53, 10.31, 36.54], [-7.65, 8.09, 36.54], [-6.37, 7.58, 34.61], [1.7, 10.82, 34.61], [-8.53, 10.31, 32.68], [-7.65, 8.09, 32.68], [-6.39, 7.56, 30.73], [1.71, 10.87, 30.78], [-8.53, 10.31, 28.86], [-7.64, 8.12, 28.79], [-6.21, 7.93, 26.91], [1.71, 10.63, 26.98], [-4.77, 1.08, 43.8], [-1.27, 9.87, 44.43], [-0.14, 9.41, 42.4], [-6.45, 1.72, 42.31], [-5.16, 1.2, 40.37], [-1.4, 9.89, 40.42], [-0.14, 9.4, 38.47], [-6.45, 1.72, 38.47], [-5.17, 1.21, 36.54], [-1.42, 9.91, 36.54], [-0.14, 9.4, 34.61], [-6.45, 1.72, 34.61], [-5.17, 1.21, 32.68], [-1.42, 9.91, 32.68], [-0.11, 9.42, 30.76], [-6.44, 1.7, 30.74], [-5.16, 1.23, 28.8], [-1.37, 9.92, 28.83], [-0.05, 9.14, 27.01], [-6.26, 1.9, 26.83], [-10.04, 2.9, 43.8], [-9.42, 0.77, 44.43], [-8.28, 0.31, 42.4], [-0.22, 3.54, 42.31], [-10.43, 3.02, 40.37], [-9.54, 0.8, 40.42], [-8.29, 0.3, 38.47], [-0.22, 3.54, 38.47], [-10.44, 3.03, 36.54], [-9.56, 0.81, 36.54], [-8.29, 0.3, 34.61], [-0.22, 3.54, 34.61], [-10.44, 3.03, 32.68], [-9.56, 0.81, 32.68], [-8.29, 0.29, 30.74], [-0.2, 3.55, 30.73], [-10.45, 2.94, 28.8], [-9.52, 0.77, 28.77], [-8.04, 0.41, 26.93], [-0.24, 3.28, 26.85], [-3.81, 4.72, 43.8], [-3.19, 2.59, 44.43], [-2.05, 2.13, 42.4], [-5.49, 5.36, 42.31], [-4.2, 4.84, 40.37], [-3.31, 2.62, 40.42], [-2.06, 2.12, 38.47], [-5.49, 5.36, 38.47], [-4.21, 4.85, 36.54], [-3.33, 2.63, 36.54], [-2.06, 2.12, 34.61], [-5.49, 5.36, 34.61], [-4.21, 4.85, 32.68], [-3.33, 2.63, 32.68], [-2.07, 2.16, 30.73], [-5.5, 5.34, 30.72], [-4.34, 4.89, 28.68], [-3.37, 2.69, 28.8], [-2.09, 1.83, 27.02], [-5.58, 5.61, 26.74], [-9.09, 6.54, 43.8], [-8.46, 4.41, 44.43], [-7.32, 3.95, 42.4], [0.74, 7.18, 42.31], [-9.47, 6.66, 40.37], [-8.59, 4.43, 40.42], [-7.33, 3.94, 38.47], [0.74, 7.18, 38.47], [-9.48, 6.67, 36.54], [-8.61, 4.45, 36.54], [-7.33, 3.94, 34.61], [0.74, 7.18, 34.61], [-9.48, 6.67, 32.68], [-8.61, 4.45, 32.68], [-7.33, 3.91, 30.73], [0.75, 7.19, 30.72], [-9.46, 6.64, 28.78], [-8.64, 4.42, 28.8], [-7.32, 3.98, 26.91], [0.82, 6.91, 26.76]], "largest_force_eV_per_A": 0.044}, "notes_on_the_results": {"warnings": ["The joined cell has rearranged, moving an atom of O in Ba₃V₂O₈ by 1.3 Å, and another search could end elsewhere."]}, "run_times": ["structure search with the learned potential PET-MAD and D3 (276 atoms): 734 s on 16 vCPUs (AMD EPYC).", "r²SCAN+rVV10 potentials and edges of a bulk crystal in our DFT code, 2 runs (2 to 13 atoms): 6 to 12 s each on 16 vCPUs (AMD EPYC).", "HSE06 band edges of a bulk crystal in our DFT code, 2 runs (2 to 13 atoms): 4 to 21 s each on 16 vCPUs (AMD EPYC).", "r²SCAN+rVV10 relaxation of a slab in our DFT code, 3 runs (120 to 276 atoms): 81 to 3,281 s each on 16 vCPUs (Intel Xeon).", "r²SCAN+rVV10 single point of a slab in our DFT code, 3 runs (120 to 276 atoms): 39 to 463 s each on 16 vCPUs (Intel Xeon)."]}